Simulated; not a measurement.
{"formula": "Cu11Ga9", "space_group": "P2/m", "property": "plasma frequency and Fermi velocity", "method": {"name": "r²SCAN", "program": "The DFT code and BoltzTraP2 26.3.1", "known_error": "In our tests on 28 metals, its plasma frequencies missed the measured ones by 13% in the median and were mostly too high, most of all in the magnets Fe and FeSn, at 1.7 and 2.6 times the measured."}, "notes": ["BoltzTraP2 interpolated the bands from 4216 irreducible k-points. The sums over the Fermi surface are at 300 K, without spin–orbit coupling. The plasma frequency is Drude's, unscreened. All electrons are taken to have one mean free path λ, which isn't calculated. Correlations that make electrons heavier are left out."], "structure": {"cell": {"a": 6.878, "b": 4.043, "c": 9.837, "beta": 90.45}, "sites": [["Cu", "1a", 0, 0, 0], ["Cu", "1c", 0, 0, 0.5], ["Cu", "1e", 0.5, 0.5, 0], ["Cu", "2m", 0.024, 0, 0.7552], ["Cu", "2m", 0.3404, 0, 0.6082], ["Cu", "2n", 0.1611, 0.5, 0.8889], ["Cu", "2n", 0.4848, 0.5, 0.7461], ["Ga", "1h", 0.5, 0.5, 0.5], ["Ga", "2m", 0.3034, 0, 0.3375], ["Ga", "2m", 0.3651, 0, 0.8846], ["Ga", "2n", 0.1225, 0.5, 0.6195], ["Ga", "2n", 0.1888, 0.5, 0.1482]], "relaxed_in": "r²SCAN", "starting_structure": "a guess, made by putting other elements into another crystal's structure, and relaxing or resizing it with learned potentials"}, "values": {"plasma_frequency_eV": 6.37, "rms_fermi_velocity_1e5_m_per_s": 10.0, "resistivity_times_mean_free_path_1e-16_ohm_m2": 12.7, "lowest_plasma_frequency_eV": 4.95, "highest_plasma_frequency_eV": 7.52, "resistivity_times_mean_free_path_along_best_axis_1e-16_ohm_m2": 9.54, "resistivity_times_mean_free_path_along_worst_axis_1e-16_ohm_m2": 19.7}, "ground_state": {"method": "r²SCAN", "program": "dft", "energy_above_hull_meV_per_atom": 4, "magnetic_order": "none"}, "notes_on_the_results": {"notes": ["The plasma frequency is 7.52 eV along b, 6.39 normal to the bc plane and 4.95 along c, with a root mean square of 6.37. On their own k-mesh, these sums have 0.21 states per eV and atom at the Fermi level.", "The resistivity times λ is 9.54 × 10⁻¹⁶ Ω m² along b, 12.4 at 3° from the normal to the bc plane and 19.7 at 3° from c, with a harmonic mean of 12.7."]}, "run_times": {"this_property": ["r²SCAN single point with band energies, 17 runs (20 atoms, 168 k-points): from 15 s (bands at 80 k-points) to 1.7 min (bands at 320 k-points) on 16 vCPUs, summing to 14 min.", "BoltzTraP2, band interpolation and Boltzmann transport, 4 runs (20 atoms): from 9 s (9 bands, 80 irreducible k-points) to 20 s (10 bands, 1,524 irreducible k-points) on 4 vCPUs (Intel Xeon), summing to 52 s.", "BoltzTraP2, band interpolation and Boltzmann transport (20 atoms, 10 bands, 4,216 irreducible k-points): 60 s on 32 vCPUs (Intel Xeon).", "Together these used 4.3 vCPU-hours."]}}